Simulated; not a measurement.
{"formula": "Ba2AsAt", "space_group": "R-3m", "property": "effective masses", "method": {"name": "r²SCAN+rVV10 without spin–orbit coupling or phonons, as the bare bands' conductivity masses, averaged over each edge's carriers at 300 K", "program": "The DFT code and BoltzTraP2 26.3.1"}, "notes": ["A carrier's mass is the harmonic mean over directions.", "The distance to the next band is the least at one k-point, among the states within 0.1 eV of the edge.", "Spin–orbit coupling on its heavy atoms can change the masses markedly.", "Coordinates of k are in the reciprocal axes of the conventional cell.", "The remaining notes are on the crystal's structure and ground state.", "Nearly all the compounds of At from which the hull is built are copies of like elements' compounds, so a missing competing phase is likelier than usual.", "Spin–orbit coupling, left out unless a result names it, is strong in At. In our r²SCAN tests it raised four astatides' formation energies by 0.2 eV per At atom, lowered KAtF₄'s by as much, and narrowed the astatides' gaps by up to 0.9 eV.", "The gap in r²SCAN+rVV10 is typically 20 to 30% too narrow, by our tests."], "caution": "Some of these results are doubtful; see the notes after them.", "structure": {"cell": {"a": 4.831, "c": 25.221}, "sites": [["Ba", "6c", 0, 0, 0.2666], ["As", "3a", 0, 0, 0], ["At", "3b", 0, 0, 0.5]], "relaxed_in": "r²SCAN+rVV10", "starting_structure": "a guess, made by putting other elements into another crystal's structure, with its cell estimated from like compounds, by learned potentials and a fit to DFT's volumes"}, "values": {"electron_mass_mₑ": 0.45, "electron_masses_by_direction_mₑ": {"in the ab plane": 0.43, "along c": 0.48}, "electron_density_of_states_mass_mₑ": 1.1, "effective_density_of_conduction_states_at_300_K_per_cm3": 2.9e+19, "conduction_bottom_at": "zone-boundary point k = (0, 0.5, 1)", "distance_to_the_next_conduction_band_eV": 1.57, "hole_mass_mₑ": 4.3, "hole_masses_by_direction_mₑ": {"in the ab plane": 3.4, "along c": 8.4}, "hole_density_of_states_mass_mₑ": 8.4, "effective_density_of_valence_states_at_300_K_per_cm3": 6.1e+20, "valence_top_at": "zone-boundary point k = (0, 0.5, 1)", "distance_to_the_next_valence_band_eV": 0.0}, "ground_state": {"method": "r²SCAN+rVV10", "program": "dft", "energy_above_hull_meV_per_atom": 0, "magnetic_order": "none"}, "notes_on_the_results": {"on_the_method": {"known_error": "We have no test on bands as narrow as its holes', whose masses depend strongly on the functional, and whose real carriers often hop as small polarons, while in our tests the electrons' masses of 12 semiconductors were 8% off HSE06's."}}, "run_times": {"this_property": ["r²SCAN+rVV10 single point with band energies, 2 runs (4 atoms, 64 k-points): 16 s (bands at 48 k-points) and 18 s (bands at 116 k-points) on 4 vCPUs (Intel Xeon).", "r²SCAN+rVV10 single point with band energies, 4 runs (4 atoms, 64 k-points): from 7 s (bands at 251 k-points) to 14 s (bands at 320 k-points) on 16 vCPUs (Intel Xeon), summing to 42 s.", "BoltzTraP2, band interpolation and Boltzmann transport (4 atoms, 4 bands, 655 irreducible k-points): 22 s on 4 vCPUs (AMD EPYC).", "Together these used 15 vCPU-minutes."]}}